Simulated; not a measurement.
{"material": "I4₁/amd TaBO₄(110) on Pnma LaAsTe(001)", "family": "junctions of semiconductors and insulators", "design": {"substrate": "LaAsTe", "film": "TaBO4", "fit": 1}, "method": "One abrupt interface between two stoichiometric slabs in vacuum, at 0 K, with the film strained to the substrate. Indices are on the axes of each space group's standard setting. Each crystal was relaxed beforehand in r²SCAN+rVV10 in VASP. The learned potential PET-MAD ranked its faces and endings, and with D3 chose the arrangement, and but for magnetic metals and some other magnets set the film's thinning and inner displacements and each slab's far face, which DFT holds as they are. r²SCAN+rVV10 in our DFT code (PAW, 480 eV, dipole correction) relaxed up to 6 Å on each side of the interface, and the same atoms of each slab alone, for up to three pairs of endings. The values are those of the pair with the highest work of separation less the cost of its two cuts, which is the potential's less what the bare slabs gain in DFT. Band edges are those of the unstrained bulk crystals in HSE06, plus any spin–orbit shift from r²SCAN in VASP, lined up by the atoms' potentials in each slab's middle, and followed to the interface along any field there.", "check_against_measurements": {"summary": "The valence offsets were compared with published measurements on 103 pairs, whatever face was measured, and the conduction offsets on 40, many of them derived from measured gaps. They were 0.91 and 0.93 eV off (root mean square). Half of the valence offsets were within 0.38 eV, but 19 missed by over 1 eV, and the worst by 3.9 eV. Sorted afterwards, those with a face that is said to be made neutral by a partly filled plane, or with a warning of a field, did no better than predicting no change, and those with a gap of over 6 eV were about 1.2 eV off. The work and the dipole are unchecked. About a fifth of the library was added after this comparison: most of its magnets, ordered alloys and semimetals, every crystal of over 24 atoms, and those with Pr, Nd or a noble gas.", "properties": {"valence offset": {"bar": "missed, with a mean error in a change of 0.92 eV, against a bar of 0.35 and 1.76 for predicting no change", "least_change_taken_as_resolved": "0.95 eV"}, "conduction offset": {"bar": "missed, with a mean error in a change of 0.70 eV, against a bar of 0.35 and 1.42 for predicting no change", "least_change_taken_as_resolved": "0.95 eV"}}}, "warnings": ["Spin–orbit coupling may close or invert LaAsTe's gap, which these edges don't allow for, so they may be out by a few tenths of an eV.", "Nothing tests how far the two crystals would react in time, or whether this interface could be grown. Other faces, endings or oxygen contents can give very different values."], "substrate": {"formula": "LaAsTe", "space_group": "Pnma", "lattice_lengths_A": [7.898, 4.183, 10.36], "face": "(001)", "cells_in_the_ending": 1, "outer_planes_before_relaxing": "LaTe, As at 1.2 Å, As at 2.0 Å", "on_the_relaxed_bare_face": "each element's outermost atom lies at a depth of 0.0 Å for Te, 0.5 Å for La and 1.2 Å for As", "hse06_gap_eV": 0.46, "r2scan_rvv10_gap_without_spin_orbit_coupling_eV": 0.27, "spin_orbit_coupling_included": true, "bare_ionisation_energy_eV": 4.18, "bare_electron_affinity_eV": 3.73}, "film": {"formula": "TaBO4", "space_group": "I4_1/amd", "lattice_lengths_A": [6.203, 6.203, 5.486], "face": "(110)", "cells_in_the_ending": 1, "outer_planes_before_relaxing": "O₂, TaB at 0.8 Å, O₂ at 1.6 Å, O₂ at 2.2 Å", "on_the_relaxed_bare_face": "each element's outermost atom lies at a depth of 0.0 Å for O, 0.8 Å for B and 1.0 Å for Ta", "note": "The lattice lengths are the unstrained crystal's, and the bare levels the strained film's.", "hse06_gap_eV": 5.29, "r2scan_rvv10_gap_without_spin_orbit_coupling_eV": 4.11, "spin_orbit_coupling_included": true, "bare_ionisation_energy_eV": 9.48, "bare_electron_affinity_eV": 4.18}, "fit": "3 cells of TaBO₄(110) on 2 of LaAsTe(001), with [1-10] along [010], in 66.1 Å² and 204 atoms; the film is strained by −4.0% and −4.6% in the plane and +4.8% along its normal", "values": {"valence_offset_eV": -4.18, "conduction_offset_eV": 0.66, "work_of_separation_J_per_m2": 0.74, "shortest_distance_across_A": 2.42, "interface_dipole_eV": 1.12, "alignment": "straddling (type I), with the lower conduction edge in LaAsTe and the higher valence edge in LaAsTe"}, "standard_errors": {}, "definitions": {"valence_offset_eV": "The film's valence edge less the substrate's.", "conduction_offset_eV": "The film's conduction edge less the substrate's.", "work_of_separation_J_per_m2": "The energy to part the interface into two relaxed slabs, with the film still strained.", "shortest_distance_across_A": "The shortest distance between an atom of the substrate and one of the film.", "interface_dipole_eV": "How far joining raises the film's levels against the substrate's, from where a common vacuum level puts them."}, "search": ["the learned potential PET-MAD, with D3's dispersion, relaxed 32 placings, and has a work of separation of 0.90 J/m² for this one", "LaAsTe ends, before relaxing and in one cell of its face, in LaTe, As at 1.2 Å, As at 2.0 Å", "TaBO₄ ends, before relaxing and in one cell of its face, in O₂, TaB at 0.8 Å, O₂ at 1.6 Å, O₂ at 2.2 Å"], "other_endings": [], "bonding": "shortest distance across 2.42 Å (O–La, the film's atom first); contacts within 1.17 times their covalent radii and 0.7 Å of both atoms' shortest: O–La 6.1 per nm² at 2.42–3.00 Å, B–La 1.5 per nm² at 3.04 Å, Ta–Te 3.0 per nm² at 3.04–3.10 Å", "structure": {"cell_A": [[-8.367, 0.0, 0.0], [-4.183, -7.898, 0.0], [0.0, 0.0, 57.6]], "symbols": "La Te As As Te La La Te As As Te La La Te As As Te La La Te As As Te La La Te As As Te La La Te As As Te La La Te As As Te La La Te As As Te La La Te As As Te La La Te As As Te La O O Ta B O O O O Ta B O O O O Ta B O O O O Ta B O O O O Ta B O O O O Ta B O O O O Ta B O O O O Ta B O O O O Ta B O O O O Ta B O O O O Ta B O O O O Ta B O O O O Ta B O O O O Ta B O O O O Ta B O O O O Ta B O O O O Ta B O O O O Ta B O O O O Ta B O O O O Ta B O O O O Ta B O O O O Ta B O O O O Ta B O O O O Ta B O O", "substrate_atoms": 60, "positions_from_the_learned_potential_A": [[-5.22, -2.45, 7.38], [-7.32, -4.64, 6.79], [-5.23, -7.3, 8.01], [-7.32, -0.66, 8.93], [-5.23, -3.37, 10.32], [-7.32, -5.77, 10.08], [-7.32, -1.76, 12.14], [-5.23, -7.17, 12.19], [-7.32, -4.65, 13.35], [-5.23, -3.25, 14.15], [-7.32, -0.73, 15.32], [-5.23, -6.13, 15.37], [-5.23, -2.18, 17.32], [-7.32, -4.68, 17.37], [-5.23, -7.2, 18.53], [-7.32, -0.7, 19.33], [-5.23, -3.22, 20.5], [-7.32, -5.71, 20.55], [-7.32, -1.76, 22.5], [-5.23, -7.17, 22.55], [-7.32, -4.65, 23.72], [-5.23, -3.25, 24.51], [-7.32, -0.73, 25.68], [-5.23, -6.13, 25.73], [-5.22, -2.13, 27.81], [-7.32, -4.6, 27.67], [-5.17, -7.29, 28.87], [-7.31, -0.62, 29.74], [-5.34, -3.51, 30.99], [-7.33, -5.9, 30.62], [-9.4, -2.45, 7.38], [-3.14, -4.64, 6.79], [-9.41, -7.3, 8.01], [-3.14, -0.66, 8.93], [-9.41, -3.37, 10.32], [-3.14, -5.77, 10.08], [-3.14, -1.76, 12.14], [-9.41, -7.17, 12.19], [-3.14, -4.65, 13.35], [-9.41, -3.25, 14.15], [-3.14, -0.73, 15.32], [-9.41, -6.13, 15.37], [-9.41, -2.18, 17.32], [-3.14, -4.68, 17.37], [-9.41, -7.2, 18.53], [-3.14, -0.7, 19.33], [-9.41, -3.22, 20.5], [-3.14, -5.71, 20.55], [-3.14, -1.76, 22.5], [-9.41, -7.17, 22.55], [-3.14, -4.65, 23.72], [-9.41, -3.25, 24.51], [-3.14, -0.73, 25.68], [-9.41, -6.13, 25.73], [-9.38, -2.2, 27.66], [-3.14, -4.6, 27.63], [-9.68, -7.17, 28.9], [-2.84, -0.87, 29.68], [-1.54, -2.54, 31.19], [-3.14, -5.59, 30.76], [-5.13, -3.26, 50.81], [-2.12, -2.86, 50.8], [-5.71, -1.74, 49.79], [-1.53, -1.74, 50.05], [-6.58, -3.52, 49.15], [-9.02, -2.59, 49.16], [-6.99, -1.33, 48.34], [-8.61, -4.79, 48.34], [-7.8, -3.06, 47.59], [-7.8, -0.43, 47.55], [-8.58, -1.35, 46.78], [-7.04, -4.77, 46.77], [-9.13, -3.46, 46.08], [-6.49, -2.66, 46.08], [-1.53, -1.74, 45.28], [-5.71, -1.74, 45.28], [-2.31, -3.47, 44.48], [-4.93, -2.65, 44.48], [-7.02, -3.97, 43.78], [-8.58, -2.15, 43.79], [-7.8, -0.43, 42.98], [-7.8, -3.06, 42.98], [-8.58, -3.97, 42.18], [-7.03, -2.15, 42.17], [-4.94, -3.47, 41.49], [-2.3, -2.65, 41.49], [-5.71, -1.74, 40.68], [-1.53, -1.74, 40.68], [-6.49, -3.47, 39.88], [-9.11, -2.65, 39.88], [-7.02, -1.33, 39.18], [-8.58, -4.78, 39.19], [-7.8, -3.06, 38.38], [-7.8, -0.43, 38.38], [-8.57, -1.35, 37.55], [-7.03, -4.78, 37.55], [-9.15, -3.45, 36.84], [-6.44, -2.67, 36.87], [-1.57, -1.77, 36.05], [-5.67, -1.76, 36.07], [-2.42, -3.44, 35.28], [-4.88, -2.64, 35.24], [-6.99, -3.89, 34.6], [-8.71, -2.25, 34.42], [-7.8, -0.49, 33.87], [-7.74, -3.06, 33.64], [-8.22, -4.24, 32.77], [-7.09, -1.98, 32.94], [-9.32, -5.89, 50.81], [-6.3, -5.49, 50.8], [-9.9, -4.37, 49.79], [-5.71, -4.37, 50.05], [-10.77, -6.16, 49.15], [-4.83, -5.23, 49.16], [-2.81, -3.96, 48.34], [-4.43, -7.42, 48.34], [-3.62, -5.69, 47.59], [-3.62, -3.06, 47.55], [-4.39, -3.98, 46.78], [-11.22, -7.41, 46.77], [-4.94, -6.09, 46.08], [-10.67, -5.29, 46.08], [-5.71, -4.37, 45.28], [-9.9, -4.38, 45.28], [-6.49, -6.1, 44.48], [-9.11, -5.28, 44.48], [-11.2, -6.6, 43.78], [-4.4, -4.78, 43.79], [-3.62, -3.06, 42.98], [-3.62, -5.69, 42.98], [-4.4, -6.6, 42.18], [-2.85, -4.78, 42.17], [-9.12, -6.1, 41.49], [-6.49, -5.28, 41.49], [-9.9, -4.37, 40.68], [-5.71, -4.38, 40.68], [-10.68, -6.1, 39.88], [-4.93, -5.28, 39.88], [-2.84, -3.97, 39.18], [-4.4, -7.42, 39.19], [-3.62, -5.69, 38.38], [-3.62, -3.06, 38.38], [-4.39, -3.97, 37.57], [-11.21, -7.42, 37.58], [-4.89, -6.1, 36.84], [-10.69, -5.28, 36.89], [-5.65, -4.35, 36.08], [-9.99, -4.33, 36.08], [-6.46, -6.1, 35.3], [-9.21, -5.25, 35.27], [-11.22, -6.61, 34.62], [-4.5, -4.79, 34.36], [-3.64, -3.0, 33.63], [-3.57, -5.72, 33.72], [-4.12, -6.82, 32.78], [-2.76, -4.79, 32.96], [-0.95, -0.62, 50.81], [-6.3, -0.23, 50.8], [-5.71, -7.01, 49.79], [-9.9, -7.01, 50.05], [-2.4, -0.89, 49.15], [-9.02, -7.86, 49.16], [-6.99, -6.59, 48.34], [-4.43, -2.15, 48.34], [-3.62, -0.43, 47.59], [-7.8, -5.69, 47.55], [-8.58, -6.61, 46.78], [-2.85, -2.14, 46.77], [-4.94, -0.83, 46.08], [-2.3, -0.03, 46.08], [-9.9, -7.01, 45.28], [-5.71, -7.01, 45.28], [-6.49, -0.83, 44.48], [-0.74, -0.02, 44.48], [-2.84, -1.33, 43.78], [-8.58, -7.42, 43.79], [-7.8, -5.69, 42.98], [-3.62, -0.43, 42.98], [-4.4, -1.34, 42.18], [-7.03, -7.42, 42.17], [-0.76, -0.83, 41.49], [-6.49, -0.02, 41.49], [-5.71, -7.01, 40.68], [-9.9, -7.01, 40.68], [-2.31, -0.83, 39.88], [-4.93, -0.02, 39.88], [-7.02, -6.6, 39.18], [-4.4, -2.15, 39.19], [-3.62, -0.43, 38.38], [-7.8, -5.69, 38.38], [-8.58, -6.6, 37.56], [-2.85, -2.14, 37.57], [-4.92, -0.83, 36.86], [-2.3, -0.03, 36.85], [-9.92, -7.02, 36.12], [-5.68, -7.03, 36.11], [-6.52, -0.86, 35.31], [-0.76, -0.06, 35.27], [-2.76, -1.27, 34.38], [-8.64, -7.44, 34.58], [-7.82, -5.66, 34.03], [-3.7, -0.4, 33.64], [-4.4, -1.34, 32.88], [-7.32, -7.07, 32.78]], "relaxed_positions_A": [[-5.22, -2.45, 7.38], [-7.32, -4.64, 6.79], [-5.23, -7.3, 8.01], [-7.32, -0.66, 8.93], [-5.23, -3.37, 10.32], [-7.32, -5.77, 10.08], [-7.32, -1.76, 12.14], [-5.23, -7.17, 12.19], [-7.32, -4.65, 13.35], [-5.23, -3.25, 14.15], [-7.32, -0.73, 15.32], [-5.23, -6.13, 15.37], [-5.23, -2.18, 17.32], [-7.32, -4.68, 17.37], [-5.23, -7.2, 18.53], [-7.32, -0.7, 19.33], [-5.23, -3.22, 20.5], [-7.32, -5.71, 20.55], [-7.32, -1.76, 22.5], [-5.23, -7.17, 22.55], [-7.32, -4.65, 23.72], [-5.23, -3.25, 24.51], [-7.32, -0.73, 25.68], [-5.23, -6.13, 25.73], [-5.21, -2.11, 27.79], [-7.32, -4.59, 27.67], [-5.17, -7.32, 28.86], [-7.31, -0.65, 29.76], [-5.34, -3.55, 31.09], [-7.34, -5.98, 30.54], [-9.4, -2.45, 7.38], [-3.14, -4.64, 6.79], [-9.41, -7.3, 8.01], [-3.14, -0.66, 8.93], [-9.41, -3.37, 10.32], [-3.14, -5.77, 10.08], [-3.14, -1.76, 12.14], [-9.41, -7.17, 12.19], [-3.14, -4.65, 13.35], [-9.41, -3.25, 14.15], [-3.14, -0.73, 15.32], [-9.41, -6.13, 15.37], [-9.41, -2.18, 17.32], [-3.14, -4.68, 17.37], [-9.41, -7.2, 18.53], [-3.14, -0.7, 19.33], [-9.41, -3.22, 20.5], [-3.14, -5.71, 20.55], [-3.14, -1.76, 22.5], [-9.41, -7.17, 22.55], [-3.14, -4.65, 23.72], [-9.41, -3.25, 24.51], [-3.14, -0.73, 25.68], [-9.41, -6.13, 25.73], [-9.38, -2.2, 27.61], [-3.17, -4.53, 27.63], [-9.68, -7.2, 28.86], [-2.84, -0.9, 29.72], [-1.57, -2.51, 31.29], [-3.12, -5.64, 30.69], [-5.12, -3.27, 50.79], [-2.1, -2.88, 50.78], [-5.7, -1.76, 49.77], [-1.51, -1.76, 50.03], [-6.57, -3.54, 49.13], [-9.0, -2.61, 49.14], [-6.97, -1.35, 48.32], [-8.59, -4.81, 48.32], [-7.79, -3.08, 47.57], [-7.79, -0.44, 47.53], [-8.56, -1.36, 46.76], [-7.02, -4.79, 46.75], [-9.11, -3.48, 46.06], [-6.47, -2.68, 46.06], [-1.51, -1.76, 45.26], [-5.7, -1.76, 45.26], [-2.29, -3.48, 44.46], [-4.91, -2.67, 44.46], [-7.0, -3.99, 43.76], [-8.57, -2.17, 43.76], [-7.79, -0.45, 42.96], [-7.79, -3.08, 42.96], [-8.56, -3.99, 42.16], [-7.02, -2.17, 42.15], [-4.93, -3.49, 41.47], [-2.29, -2.67, 41.46], [-5.7, -1.76, 40.66], [-1.51, -1.76, 40.66], [-6.48, -3.48, 39.86], [-9.1, -2.67, 39.86], [-7.0, -1.35, 39.16], [-8.57, -4.8, 39.17], [-7.79, -3.08, 38.36], [-7.79, -0.44, 38.36], [-8.56, -1.37, 37.55], [-7.01, -4.79, 37.55], [-9.13, -3.47, 36.84], [-6.43, -2.69, 36.88], [-1.57, -1.79, 36.01], [-5.66, -1.78, 36.06], [-2.39, -3.47, 35.27], [-4.87, -2.66, 35.24], [-6.97, -3.92, 34.6], [-8.68, -2.25, 34.45], [-7.79, -0.5, 33.85], [-7.73, -3.09, 33.65], [-8.26, -4.25, 32.82], [-7.07, -2.01, 32.96], [-9.3, -5.91, 50.79], [-6.29, -5.51, 50.78], [-9.88, -4.39, 49.77], [-5.7, -4.39, 50.03], [-10.75, -6.18, 49.13], [-4.82, -5.24, 49.14], [-2.79, -3.98, 48.32], [-4.41, -7.44, 48.32], [-3.6, -5.71, 47.57], [-3.6, -3.08, 47.53], [-4.38, -4.0, 46.76], [-11.2, -7.42, 46.75], [-4.93, -6.11, 46.06], [-10.65, -5.31, 46.06], [-5.7, -4.39, 45.26], [-9.88, -4.39, 45.26], [-6.48, -6.12, 44.46], [-9.1, -5.3, 44.46], [-11.19, -6.62, 43.76], [-4.38, -4.8, 43.76], [-3.6, -3.08, 42.96], [-3.6, -5.71, 42.96], [-4.38, -6.62, 42.16], [-2.83, -4.8, 42.15], [-9.11, -6.12, 41.47], [-6.47, -5.3, 41.46], [-9.88, -4.39, 40.66], [-5.7, -4.39, 40.66], [-10.66, -6.12, 39.86], [-4.91, -5.3, 39.86], [-2.82, -3.99, 39.16], [-4.38, -7.44, 39.17], [-3.6, -5.71, 38.36], [-3.6, -3.08, 38.36], [-4.37, -3.99, 37.57], [-11.19, -7.43, 37.58], [-4.88, -6.12, 36.85], [-10.67, -5.3, 36.89], [-5.62, -4.37, 36.04], [-9.96, -4.36, 36.07], [-6.45, -6.11, 35.31], [-9.17, -5.29, 35.29], [-11.2, -6.63, 34.61], [-4.47, -4.81, 34.37], [-3.63, -3.03, 33.55], [-3.56, -5.74, 33.69], [-4.13, -6.83, 32.79], [-2.76, -4.82, 32.93], [-0.93, -0.64, 50.79], [-6.29, -0.25, 50.78], [-5.7, -7.03, 49.77], [-9.88, -7.03, 50.03], [-2.38, -0.91, 49.13], [-9.0, -7.88, 49.14], [-6.97, -6.61, 48.32], [-4.41, -2.17, 48.32], [-3.6, -0.44, 47.57], [-7.79, -5.71, 47.53], [-8.56, -6.63, 46.76], [-2.84, -2.16, 46.75], [-4.93, -0.84, 46.06], [-2.29, -0.04, 46.06], [-9.88, -7.03, 45.26], [-5.7, -7.03, 45.26], [-6.48, -0.85, 44.46], [-0.73, -0.04, 44.46], [-2.82, -1.35, 43.76], [-8.57, -7.44, 43.76], [-7.79, -5.71, 42.96], [-3.6, -0.44, 42.96], [-4.38, -1.35, 42.16], [-7.02, -7.44, 42.15], [-0.74, -0.85, 41.47], [-6.47, -0.04, 41.46], [-5.7, -7.03, 40.66], [-9.88, -7.03, 40.66], [-2.29, -0.85, 39.86], [-4.91, -0.04, 39.86], [-7.0, -6.62, 39.16], [-4.38, -2.17, 39.17], [-3.6, -0.45, 38.36], [-7.79, -5.71, 38.36], [-8.56, -6.62, 37.56], [-2.84, -2.16, 37.56], [-4.91, -0.85, 36.86], [-2.29, -0.05, 36.86], [-9.9, -7.04, 36.09], [-5.67, -7.04, 36.1], [-6.51, -0.86, 35.32], [-0.74, -0.07, 35.26], [-2.76, -1.3, 34.39], [-8.63, -7.45, 34.57], [-7.79, -5.68, 34.0], [-3.68, -0.41, 33.63], [-4.38, -1.34, 32.86], [-7.27, -7.11, 32.8]], "largest_force_eV_per_A": 0.04}, "notes_on_the_results": {"warnings": ["In the slab of TaBO₄, the elements' potentials have shifted from the bulk's by amounts that differ by 0.29 eV, and their mean places its edges."]}, "run_times": ["structure search with the learned potential PET-MAD and D3 (204 atoms): 652 s on 16 vCPUs (AMD EPYC).", "r²SCAN+rVV10 potentials and edges of a bulk crystal in our DFT code, 2 runs (12 atoms): 7 to 10 s each on 16 vCPUs (AMD EPYC, Intel Xeon).", "HSE06 band edges of a bulk crystal in our DFT code, 2 runs (12 atoms): 8 to 24 s each on 16 vCPUs (AMD EPYC).", "r²SCAN+rVV10 relaxation of a slab in our DFT code, 3 runs (60 to 204 atoms): 62 to 354 s each on 16 vCPUs (AMD EPYC).", "r²SCAN+rVV10 single point of a slab in our DFT code, 3 runs (60 to 204 atoms): 66 to 396 s each on 16 vCPUs (AMD EPYC, Intel Xeon)."]}